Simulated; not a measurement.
{"title": "Diffusion of Ar through orthorhombic MoN, as an interstitial", "series": ["Ar in conducting nitrides, between the sites", "Light impurities in orthorhombic MoN, between the sites"], "method": "Plane-wave PAW DFT in VASP 6.6.1, in a neutral periodic cell of the ideal crystal, of fixed size, with no spin–orbit coupling. The supercells have no spin, though PBEsol tested the guest's main structures for a moment. The learned potentials PET-OMat-S 1.0 and PET-MAD-S 1.6 proposed structures and shaped the optimiser's steps, and give none of the values. r²SCAN relaxed them with quicker settings: a coarse 2×2×2 k-mesh, a smearing of 0.2 eV, a cutoff of 400 eV, and softer PAW datasets, some with fewer semicore shells. Those also gave the guest's force constants, by central differences with the host held still. Its final energies are single points at 500 eV, with the recommended or harder datasets, on a 6×6×5 mesh in the coarse mesh's density (Harris's energy), extrapolated from a smearing of 0.1 eV to none. For those each structure was given any symmetry that it had within 0.1 Å, and stretched to those datasets' lattice, which was relaxed at 800 eV. r²SCAN+rVV10, PBEsol and RPBE gave single points at those structures on the coarse mesh, stretched to each one's own lattice (for r²SCAN+rVV10 only to first order, by the pressure), and take r²SCAN's correction for the mesh and its force constants. Each relaxed its own gases and elements.", "search": "Between them the potentials found 76 forms and tried 332 paths. r²SCAN's runs on those that could matter numbered 165 for single points, 10 for relaxations and 14 for searches for saddles. Each new saddle that converged was followed down to its ends. Twenty random cases were searched again, harder and from another seed but with the same potentials. They gave no path that was over 0.02 eV (1%) lower. The guest may push out a host atom that stays near, but the crystal has no other defect. In a real film, grain boundaries are often much faster than the lattice.", "definitions": "A migration barrier is the highest saddle of the lowest path found on which the guest can travel without end in those directions, over its lowest form. Directions are on the conventional cell's three axes. The diffusivity is a lone interstitial's, from harmonic transition-state theory for each hop found, summed over the crystal's network of them. It counts only the guest's own vibrations, and leaves out the host's, tunnelling, recrossing, expansion, melting and changes of phase. The theory fails where a barrier is under a few kT, and an error of 0.1 eV is 0.75 decades at 400 °C. The activation energy and D₀ are those of the tangent to ln D against 1/kT. The permeability is the interstitials' steady flux times a film's thickness, with 1 bar of each named gas on one side and no guest on the other. It assumes a dilute solution, surfaces in equilibrium with the gases, and that no compound of the guest forms, so under a reactive gas it's only a coefficient, to be scaled down to the guest's real activity. A relaxation volume is the defect's swelling of the crystal at a fixed shape: the rise in the cell's pressure times its volume, over the bulk modulus for an even scaling of the perfect crystal. A free crystal's can differ much where the crystal is anisotropic or its atoms shift under pressure, and a small one even in sign. The strain energy is roughly what the even swelling would release, and hasn't been taken off.", "known_errors": "We found no sound measurement for this sort of guest and host, so these values are unchecked. In tests, a still finer mesh moved barriers by up to 0.04 eV (3%) in eight cases, harder datasets at 600 eV by up to 0.01 eV (1%) in six, and a self-consistent density by as much in five. The fine mesh's own correction can be 0.2 eV (about 10%), so the path that the coarse one chose may not be quite the lowest. The cell's size wasn't tested. Relaxation volumes come from the coarse mesh, and were up to 12% off for five interstitials, and probably about 20% for copper's vacancy, though one doubtful test gave 50%. A hop that seemed to lie well under the highest had only one single point, which can miss its top.", "doubts": ["Some of these results are doubtful; see the notes after them."], "host": {"name": "orthorhombic MoN", "structure": "MnP type, a distortion of the NiAs stacking, as a model of the hexagonal δ phase, which is unstable at 0 K in r²SCAN", "space_group": "Pnma (62)", "r²SCAN lattice constants, Å": [5.625, 2.857, 5.024], "r²SCAN bulk modulus, under a uniform stretch with no relaxation, GPa": 370, "supercell": "96 sites, about 10 Å or more from their images", "formation energy, eV per atom": {"r²SCAN": -0.5, "r²SCAN+rVV10": -0.58, "PBEsol": -0.61, "RPBE": -0.23}, "r²SCAN mean Bader charges, e": {"Mo": 1.46, "N": -1.46}}, "traps": "In r²SCAN, the Mo vacancy binds this guest by 5.40 eV. In r²SCAN, the N vacancy binds this guest by 4.08 eV. With vacancies in equilibrium, r²SCAN has at most about 10^-33 of the guests as interstitials at 400 °C. So a measured diffusivity would be that much lower, unless the guest moves faster with vacancies, which wasn't calculated. Such traps lower the effective diffusivity, but not the steady permeation by interstitials.", "values": {"migration barrier along [0 1 0], eV": {"static": {"r²SCAN": 2.21, "r²SCAN+rVV10": 2.28, "PBEsol": 2.61, "RPBE": 1.96}, "with zero-point energies": {"r²SCAN": 2.21, "r²SCAN+rVV10": 2.28, "PBEsol": 2.61, "RPBE": 1.96}}, "agreement": "r²SCAN, r²SCAN+rVV10, PBEsol and RPBE put the lowest static barrier from 1.96 to 2.61 eV, a spread of 29% of r²SCAN's value.", "directions": "No way in all three dimensions was established.", "diffusivity in the fastest direction": {"direction, in r²SCAN at 400 °C": "along [0 1 0]", "log₁₀ D, with D in m²/s": {"100 °C": {"r²SCAN": -37.2, "r²SCAN+rVV10": -38.1, "PBEsol": -42.5, "RPBE": -33.9}, "400 °C": {"r²SCAN": -23.9, "r²SCAN+rVV10": -24.5, "PBEsol": -26.8, "RPBE": -22.2}, "800 °C": {"r²SCAN": -17.8, "r²SCAN+rVV10": -18.1, "PBEsol": -19.6, "RPBE": -16.7}}, "activation energy at 400 °C, eV": {"r²SCAN": 2.2, "r²SCAN+rVV10": 2.26, "PBEsol": 2.6, "RPBE": 1.96}, "log₁₀ D₀ at 400 °C, with D₀ in m²/s": {"r²SCAN": -7.5, "r²SCAN+rVV10": -7.5, "PBEsol": -7.3, "RPBE": -7.5}}, "log₁₀ of the permeability in the fastest direction, in atoms m⁻¹ s⁻¹": {"under Ar": {"100 °C": {"r²SCAN": -187.1, "r²SCAN+rVV10": -187.7, "PBEsol": -191.3, "RPBE": -184.9}, "400 °C": {"r²SCAN": -97.3, "r²SCAN+rVV10": -97.6, "PBEsol": -99.5, "RPBE": -96.1}, "800 °C": {"r²SCAN": -55.6, "r²SCAN+rVV10": -55.8, "PBEsol": -57.0, "RPBE": -54.9}}}}, "the lowest form, in r²SCAN": {"form": "The guest is on a site of N, 0.03 Å from its centre. Site with no atom of its own within 0.7 Å: N (3.4 Å from the guest). An atom of N (2.7 Å from the guest) lies off the sites, or shares one. An atom of N (3.9 Å from the guest) lies off the sites, or shares one.", "guest's nearest atoms' distances, Å": {"Mo": [2.42, 2.42, 2.42, 2.49, 2.49, 2.51], "N": [2.66, 2.79, 2.86, 2.88, 2.91, 2.93, 2.98, 3.08, 3.14]}, "guest's Bader charge, e": -0.28, "guest's Bader volume, Å³": 12.8, "quanta of the guest's vibrations, meV": [35, 35, 37], "relaxation volume, Å³": 22.0, "strain energy of the fixed cell, eV": 0.58, "atoms around the guest (x y z from it, Å)": "Mo -1.45 1.60 1.10; Mo -1.41 0.03 -1.97; Mo -1.43 -1.64 1.06; Mo 1.62 -1.66 0.88; Mo 1.56 -0.24 -1.93; Mo 1.53 1.62 1.15; N 2.18 1.33 -0.77; N 0.00 2.79 0.02; N 0.00 -2.86 0.00; N 0.14 -1.45 2.48; N 0.16 1.39 -2.55; N 0.07 -1.49 -2.53; N 0.06 1.43 2.61; N -2.63 1.40 -0.78; N -2.64 -1.47 -0.85; N -2.80 -0.03 1.74; N 2.84 -0.03 1.72; N 3.01 -1.43 -0.79"}, "path": {"about": "These hops can be repeated without end, with any steps between forms that differ by under 0.35 Å, which are taken to have no barrier and aren't listed. Energies here are r²SCAN's with the quicker settings, which can be 0.1 eV or more off, over form A, which is the lowest. A form with no energy wasn't fully relaxed in DFT, and its shape may be a learned potential's.", "forms": {"A": {"energy, eV": 0.0, "form": "The guest is on a site of N, 0.03 Å from its centre. Site with no atom of its own within 0.7 Å: N (3.4 Å from the guest). An atom of N (2.7 Å from the guest) lies off the sites, or shares one. An atom of N (3.9 Å from the guest) lies off the sites, or shares one.", "guest's nearest atoms' distances, Å": {"Mo": [2.42, 2.42, 2.42, 2.49, 2.49, 2.51], "N": [2.66, 2.79, 2.86, 2.88, 2.91, 2.93, 2.98, 3.08, 3.14]}}, "B": {"energy, eV": 0.91, "form": "The guest lies 0.77 Å from the nearest site, which is one of N. Site with no atom of its own within 0.7 Å: N (0.8 Å from the guest). An atom of N (2.1 Å from the guest) lies off the sites, or shares one.", "guest's nearest atoms' distances, Å": {"N": [2.14, 2.58, 2.62, 2.73], "Mo": [2.21, 2.21, 2.22]}}, "C": {"energy, eV": 1.68, "form": "The guest lies 1.05 Å from the nearest site, which is one of Mo. Sites with no atom of their own within 0.7 Å: Mo (1.0 Å from the guest), N (1.3 Å from the guest). An atom of N (2.3 Å from the guest) lies off the sites, or shares one. An atom of Mo (2.3 Å from the guest) lies off the sites, or shares one.", "guest's nearest atoms' distances, Å": {"N": [2.26, 2.42, 2.53, 2.57, 2.66, 2.86], "Mo": [2.3, 2.41, 2.45, 2.82]}}, "D": {"energy, eV": null, "form": "The guest is on a site of Mo, 0.3 Å from its centre. An atom of Mo (2.2 Å from the guest) lies off the sites, or shares one.", "guest's nearest atoms' distances, Å": {"Mo": [2.21, 2.74], "N": [2.31, 2.32, 2.4, 2.56, 2.6, 2.61]}}}, "hops": [{"from": "A", "to": "B", "in which": "an atom of N moves 1.73 Å", "top, eV": 1.92}, {"from": "B", "to": "C", "in which": "an atom of Mo moves 1.17 Å", "top, eV": 1.98}, {"from": "C", "to": "D", "top, eV": null, "note": "No saddle was shown to join these forms. The path is a learned potential's or a straight one, which DFT checked only by single points."}, {"from": "D", "to": "C", "top, eV": null, "note": "No saddle was shown to join these forms. The path is a learned potential's or a straight one, which DFT checked only by single points."}, {"from": "C", "to": "B", "in which": "an atom of Mo moves 1.17 Å", "top, eV": 1.98}, {"from": "B", "to": "A", "in which": "an atom of N moves 1.73 Å", "top, eV": 1.92}]}, "notes_on_the_results": {"doubts": ["The fixed cell holds 0.58 eV of strain with the lowest interstitial, and in a larger one its energy would probably be lower by half of that or more.", "The hop that limits travel along [0 1 0] has no final energy, so that barrier is rougher.", "The barrier rests on a hop that DFT checked only by single points, as no descent from a saddle confirmed it. Without that hop the quicker settings give 2.46 eV, in place of 2.08."]}, "run_times": ["a perfect crystal, relaxed in r²SCAN in VASP, 3 runs (1 to 8 atoms): 80 to 1,858 s each on 32 vCPUs (AMD EPYC).", "a perfect crystal, relaxed in PBEsol in VASP, 2 runs (1 to 8 atoms): 40 to 996 s each on 32 vCPUs (AMD EPYC).", "a perfect crystal, relaxed in RPBE in VASP, 2 runs (1 to 8 atoms): 49 to 1,323 s each on 32 vCPUs (AMD EPYC).", "a perfect crystal, relaxed in r²SCAN+rVV10 in VASP, 2 runs (1 to 8 atoms): 50 to 1,572 s each on 32 vCPUs (AMD EPYC).", "a reference gas, relaxed in r²SCAN in VASP, with its vibrations, 2 runs (1 to 2 atoms): 55 to 351 s each on 16 vCPUs (AMD EPYC).", "a reference gas, relaxed in PBEsol in VASP, with its vibrations, 2 runs (1 to 2 atoms): 25 to 131 s each on 16 vCPUs (AMD EPYC, Intel Xeon).", "a reference gas, relaxed in RPBE in VASP, with its vibrations, 2 runs (1 to 2 atoms): 31 to 185 s each on 16 vCPUs (AMD EPYC).", "a reference gas, relaxed in r²SCAN+rVV10 in VASP, with its vibrations, 2 runs (1 to 2 atoms): 80 to 1,448 s each on 16 vCPUs (AMD EPYC, Intel Xeon).", "single points in r²SCAN and r²SCAN+rVV10 in VASP, with Bader charges by critic2, and r²SCAN's levels on the fine mesh, 6 runs (96 to 97 atoms): 3,830 to 10,907 s each on 32 vCPUs (AMD EPYC, Intel Xeon).", "a PBEsol single point in VASP, on the coarse mesh, 6 runs (96 to 97 atoms): 415 to 1,273 s each on 16 vCPUs (AMD EPYC, Intel Xeon).", "a RPBE single point in VASP, on the coarse mesh, 6 runs (96 to 97 atoms): 532 to 1,548 s each on 16 vCPUs (AMD EPYC, Intel Xeon).", "a search for forms and paths with the learned potential PET-OMat-S 1.0, which only proposes structures (97 atoms): 2,818 s on 8 vCPUs (AMD EPYC).", "a search for forms and paths with the learned potential PET-MAD-S 1.6, which only proposes structures (97 atoms): 1,872 s on 8 vCPUs (AMD EPYC).", "the choice of the next runs, with any further paths from the learned potential PET-OMat-S 1.0, 16 runs: 3 to 315 s each on 4 vCPUs (AMD EPYC, Intel Xeon).", "a r²SCAN single point in VASP, to screen a proposed structure, 165 runs (97 atoms): 391 to 1,277 s each on 16 vCPUs (AMD EPYC, Intel Xeon).", "a r²SCAN relaxation in VASP, with the guest's force constants, 10 runs (97 atoms): 1,594 to 7,600 s each on 32 vCPUs (AMD EPYC, Intel Xeon).", "a r²SCAN search for a saddle in VASP, with the guest's force constants and a descent to its ends, 12 runs (97 atoms): 2,185 to 8,231 s each on 32 vCPUs (AMD EPYC, Intel Xeon).", "a r²SCAN search for a saddle in VASP, from an elastic band, with the guest's force constants and a descent to its ends, 2 runs (97 atoms): 3,793 to 3,846 s each on 32 vCPUs (AMD EPYC, Intel Xeon).", "PBEsol single points in VASP, with and without spin, 2 runs (97 atoms): 1,181 to 2,447 s each on 16 vCPUs (AMD EPYC, Intel Xeon)."]}